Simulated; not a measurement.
{"formula": "FrAlS3", "space_group": "P2_1/c", "property": "relaxed structure and formation energy", "method": {"name": "r²SCAN+rVV10", "program": "dft", "known_error": "On compounds with a large volume per atom in our tests, it missed measured formation enthalpies by 0.06 eV per atom and volumes by 1.7% on average."}, "notes": ["A learned potential took the relaxation's first steps, and DFT finished it. No distortion of lower symmetry was looked for, except any that an order of spins or orbitals brings, so the crystal may be unstable against one.", "The values with spin–orbit coupling rest on a further run, with no atom moved. All the others leave it out.", "The hull is built from a list of measured and predicted phases of these elements, in the same method. Most of those were relaxed by a learned potential and then loosely by DFT, which in a few left the potential's cell as it was.", "A label such as S1 counts that element's sites, in the structure's order.", "The formation energy is relative to bcc Fr (a calculated form, as the solid has never been made), fcc Al and orthorhombic S₈.", "Our list of phases has no other structure of this formula, so none was compared.", "Nearly all the compounds of Fr from which the hull is built are copies of like elements' compounds, so a missing competing phase is likelier than usual.", "Francium has no stable isotope, so this crystal is radioactive.", "The gap in r²SCAN+rVV10 is typically 20 to 30% too narrow, by our tests."], "values": {"formation_energy_eV_per_atom": -1.206, "energy_above_hull_meV_per_atom": 19, "band_gap_eV": 2.84, "gap_is_direct": false, "least_direct_gap_eV": 2.91, "density_g_per_cm3": 4.0, "volume_Å3_per_atom": 28.76, "magnetic_order": "none", "formation_energy_with_spin_orbit_eV_per_atom": -1.206, "band_gap_with_spin_orbit_eV": 2.84, "least_direct_gap_with_spin_orbit_eV": 2.91, "dimensions_of_bonding": 3, "is_polar": false, "nearest_neighbours_Å": {"S–S": 2.11, "Al–S": 2.23, "Fr–S": 3.62}, "neighbours": {"Fr": "12 S at 3.62 to 4.09 Å and 1 Al at 4.03 Å", "Al": "4 S at 2.23 to 2.28 Å [AlS₄ tetrahedron, angles 107 to 113°]", "S1": "1 S at 2.11 Å, 1 Al at 2.28 Å (S–S–Al 94°) and 4 Fr at 3.75 to 4.09 Å", "S2": "1 S at 2.11 Å, 1 Al at 2.26 Å (S–S–Al 93°) and 4 Fr at 3.62 to 4.03 Å", "S3": "2 Al at 2.23 and 2.24 Å (91° apart) and 4 Fr at 3.68 to 3.96 Å"}, "shortest_distances_of_other_pairs_Å": {"Al–Al": 3.18}, "lowest_mixture_of_other_formulas": [{"formula": "FrAlS2", "space_group": "C2/c", "share_of_atoms": 0.8, "formation_energy_eV_per_atom": -1.531, "structure_is_by_analogy": true}, {"formula": "S", "share_of_atoms": 0.2}], "energy_above_that_mixture_meV_per_atom": 19}, "structure": {"cell": {"a": 7.596, "b": 12.637, "c": 6.278, "beta": 107.39}, "sites": [["Fr", "4e", 0.243, 0.083, 0.2085], ["Al", "4e", 0.3101, 0.7305, 0.3685], ["S", "4e", 0.057, 0.6756, 0.8811], ["S", "4e", 0.2043, 0.5848, 0.1598], ["S", "4e", 0.4801, 0.6734, 0.7035]], "relaxed_in": "r²SCAN+rVV10", "before_relaxation": {"source": "a guess, made by putting other elements into another crystal's structure, with its cell estimated from like compounds, by learned potentials and a fit to DFT's volumes", "space_group": "P2_1/c", "cell": {"a": 7.752, "b": 12.785, "c": 6.414, "beta": 107.42}, "sites": [["Fr", "4e", 0.2462, 0.0832, 0.2175], ["Al", "4e", 0.3074, 0.7308, 0.3508], ["S", "4e", 0.0574, 0.6755, 0.8669], ["S", "4e", 0.1991, 0.5853, 0.1464], ["S", "4e", 0.4764, 0.6755, 0.6844]]}}, "notes_on_the_results": {"notes": ["Through its 4 S, Al shares corners with 2 Al (Al–S–Al 91°). That count leaves out Fr.", "The relaxed crystal is itself among the listed phases, one built by analogy with a form of CsGaS₃.", "No moments survive from a start with parallel spins.", "The band gap is indirect, from Γ to a point near k = (0.17, 0, 0.24). The least direct gap lies at a point near k = (0.07, 0, 0.2). Here k is in the reciprocal axes of the conventional cell."]}, "run_times": {"relaxation_and_ground_state": ["The learned potential PET-MAD, first guess at the structure, which DFT may not use (20 atoms): 13 s on 4 vCPUs (Intel Xeon).", "r²SCAN+rVV10 single point, 2 runs (20 atoms): 15 s (90 k-points) and 30 s (20 k-points, spin-polarised) on 16 vCPUs.", "r²SCAN+rVV10 single point (20 atoms, 12 k-points): 36 s on 4 vCPUs (Intel Xeon).", "r²SCAN+rVV10 relaxation (20 atoms, 20 k-points, 8 steps): 92 s on 16 vCPUs (Intel Xeon).", "r²SCAN+rVV10 single point with band energies, 3 runs (20 atoms, 20 k-points): from 13 s (bands at 11 k-points) to 27 s (bands at 70 k-points) on 16 vCPUs (Intel Xeon), summing to 57 s.", "r²SCAN+rVV10+SOC single point with band energies (20 atoms, 12 k-points, bands at 15 k-points): 2.0 min on 16 vCPUs (Intel Xeon).", "Together these used 86 vCPU-minutes."]}}